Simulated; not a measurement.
{"material": "F-43m CdS(111)A on P6₃/mmc WS₂(0001)", "family": "junctions of semiconductors and insulators", "design": {"substrate": "WS2", "film": "CdS F-43m", "fit": 1}, "method": "One abrupt interface between two stoichiometric slabs in vacuum, at 0 K, with the film strained to the substrate. Indices are on the axes of each space group's standard setting. Each crystal was relaxed beforehand in r²SCAN+rVV10 in VASP. The learned potential PET-MAD ranked its faces and endings, and with D3 chose the arrangement, and but for magnetic metals and some other magnets set the film's thinning and inner displacements and each slab's far face, which DFT holds as they are. r²SCAN+rVV10 in our DFT code (PAW, 480 eV, dipole correction) relaxed up to 6 Å on each side of the interface, and the same atoms of each slab alone, for up to three pairs of endings. The values are those of the pair with the highest work of separation less the cost of its two cuts, which is the potential's less what the bare slabs gain in DFT. Band edges are those of the unstrained bulk crystals in HSE06, plus any spin–orbit shift from r²SCAN in VASP, lined up by the atoms' potentials in each slab's middle, and followed to the interface along any field there.", "check_against_measurements": {"summary": "The valence offsets were compared with published measurements on 103 pairs, whatever face was measured, and the conduction offsets on 40, many of them derived from measured gaps. They were 0.91 and 0.93 eV off (root mean square). Half of the valence offsets were within 0.38 eV, but 19 missed by over 1 eV, and the worst by 3.9 eV. Sorted afterwards, those with a face that is said to be made neutral by a partly filled plane, or with a warning of a field, did no better than predicting no change, and those with a gap of over 6 eV were about 1.2 eV off. The work and the dipole are unchecked. About a fifth of the library was added after this comparison: most of its magnets, ordered alloys and semimetals, every crystal of over 24 atoms, and those with Pr, Nd or a noble gas.", "properties": {"valence offset": {"bar": "missed, with a mean error in a change of 0.92 eV, against a bar of 0.35 and 1.76 for predicting no change", "least_change_taken_as_resolved": "0.95 eV"}, "conduction offset": {"bar": "missed, with a mean error in a change of 0.70 eV, against a bar of 0.35 and 1.42 for predicting no change", "least_change_taken_as_resolved": "0.95 eV"}}}, "known_limit": "Our DFT code often warns that a k-mesh, which is shifted off Γ, lacks the crystal's symmetry. For 107 bulk crystals with that warning, the HSE06 gaps were within 0.1 eV of VASP's. Its effect on the slabs is untested.", "warnings": ["Nothing tests how far the two crystals would react in time, or whether this interface could be grown. Other faces, endings or oxygen contents can give very different values."], "caution": "Some of these results are doubtful; see the notes after them.", "substrate": {"formula": "WS2", "space_group": "P6_3/mmc", "lattice_lengths_A": [3.167, 3.167, 12.419], "face": "(0001)", "cells_in_the_ending": 1, "outer_planes_before_relaxing": "S, W at 1.6 Å", "on_the_relaxed_bare_face": "each element's outermost atom lies at a depth of 0.0 Å for S and 1.6 Å for W", "hse06_gap_eV": 1.5, "r2scan_rvv10_gap_without_spin_orbit_coupling_eV": 1.11, "spin_orbit_coupling_included": true, "bare_ionisation_energy_eV": 5.46, "bare_electron_affinity_eV": 3.95}, "film": {"formula": "CdS", "space_group": "F-43m", "lattice_lengths_A": [5.862, 5.862, 5.862], "face": "(111)A", "cells_in_the_ending": 4, "outer_planes_before_relaxing": "Cd₃, S₄ at 0.8 Å", "on_the_relaxed_bare_face": "each element's outermost atom lies at a depth of 0.0 Å for Cd and 0.1 Å for S", "note": "The lattice lengths are the unstrained crystal's, and the bare levels the strained film's.", "hse06_gap_eV": 2.11, "r2scan_rvv10_gap_without_spin_orbit_coupling_eV": 1.5, "spin_orbit_coupling_included": true, "bare_ionisation_energy_eV": 5.93, "bare_electron_affinity_eV": 3.82}, "fit": "4 cells of CdS(111)A on 7 of WS₂(0001), with [01-1] along [5-4-10], in 60.8 Å² and 140 atoms; the film is strained by +1.1% and +1.1% in the plane and −1.1% along its normal", "values": {"valence_offset_eV": -0.18, "conduction_offset_eV": 0.43, "work_of_separation_J_per_m2": 0.35, "shortest_distance_across_A": 3.19, "interface_dipole_eV": 0.3, "alignment": "straddling (type I), with the lower conduction edge in WS₂ and the higher valence edge in WS₂"}, "standard_errors": {}, "definitions": {"valence_offset_eV": "The film's valence edge less the substrate's.", "conduction_offset_eV": "The film's conduction edge less the substrate's.", "work_of_separation_J_per_m2": "The energy to part the interface into two relaxed slabs, with the film still strained.", "shortest_distance_across_A": "The shortest distance between an atom of the substrate and one of the film.", "interface_dipole_eV": "How far joining raises the film's levels against the substrate's, from where a common vacuum level puts them."}, "search": ["the learned potential PET-MAD, with D3's dispersion, relaxed 32 placings of 2 pairs of endings, and has a work of separation of 0.43 J/m² for this one", "WS₂ ends, before relaxing and in one cell of its face, in S, W at 1.6 Å", "CdS(111)A is made neutral by a partly filled outer plane, and ends, before relaxing and in 4 cells of its face, in Cd₃, S₄ at 0.8 Å"], "other_endings": ["in the same DFT with CdS ending in S, Cd₄ at 2.5 Å, which ranks 0.25 J/m² behind: valence offset −1.26 eV, conduction offset −0.65 eV, dipole −0.10 eV and work of separation 0.11 J/m², with a bare ionisation energy of 6.62 eV for CdS and S–S nearest across (its joined cell's furthest atom, of S, moved 2.63 Å; less sure, for a field in a slab, a rearranged joined cell and a rearranged bare slab)"], "bonding": "shortest distance across 3.19 Å (Cd–S, the film's atom first); contacts within 1.17 times their covalent radii and 0.7 Å of both atoms' shortest: none", "structure": {"cell_A": [[-1.584, 8.229, 0.0], [-6.335, -5.486, 0.0], [0.0, 0.0, 60.48]], "symbols": "S W S S W S S W S S W S S W S S W S S W S S W S S W S S W S S W S S W S S W S S W S S W S S W S S W S S W S S W S S W S S W S S W S S W S S W S S W S S W S S W S S W S Cd S S S S Cd Cd Cd Cd S S S S Cd Cd Cd Cd S S S S Cd Cd Cd Cd S S S S Cd Cd Cd Cd S S S S Cd Cd Cd Cd S S S S Cd Cd Cd Cd S S S S Cd Cd Cd", "substrate_atoms": 84, "positions_from_the_learned_potential_A": [[-3.17, -1.83, 7.09], [-4.75, -0.92, 8.65], [-3.17, -1.83, 10.21], [-4.75, -0.91, 13.27], [-3.17, -1.83, 14.83], [-4.75, -0.91, 16.39], [-3.17, -1.83, 19.48], [-4.75, -0.91, 21.04], [-3.17, -1.83, 22.6], [-4.74, -0.9, 25.65], [-3.15, -1.81, 27.2], [-4.72, -0.91, 28.77], [-4.75, 0.91, 7.09], [-6.34, 1.83, 8.65], [-4.75, 0.91, 10.21], [-6.33, 1.83, 13.27], [-4.75, 0.91, 14.83], [-6.33, 1.83, 16.39], [-4.75, 0.91, 19.48], [-6.33, 1.83, 21.04], [-4.75, 0.91, 22.6], [-6.31, 1.84, 25.65], [-4.73, 0.92, 27.22], [-6.31, 1.84, 28.79], [-1.58, 0.91, 7.09], [-3.17, 1.83, 8.65], [-1.58, 0.91, 10.21], [-3.17, 1.83, 13.27], [-1.58, 0.91, 14.83], [-3.17, 1.83, 16.39], [-1.58, 0.91, 19.48], [-3.17, 1.83, 21.04], [-1.58, 0.91, 22.6], [-3.15, 1.84, 25.66], [-1.56, 0.93, 27.22], [-3.16, 1.85, 28.78], [-3.17, 3.66, 7.09], [-4.75, 4.57, 8.65], [-3.17, 3.66, 10.21], [-4.75, 4.57, 13.27], [-3.17, 3.66, 14.83], [-4.75, 4.57, 16.39], [-3.17, 3.66, 19.48], [-4.75, 4.57, 21.04], [-3.17, 3.66, 22.6], [-4.73, 4.58, 25.65], [-3.14, 3.67, 27.22], [-4.72, 4.6, 28.77], [-6.33, 3.66, 7.09], [-6.34, -3.66, 8.65], [-6.33, 3.66, 10.21], [-6.33, -3.66, 13.27], [-6.33, 3.66, 14.83], [-6.33, -3.66, 16.39], [-6.33, 3.66, 19.48], [-6.33, -3.66, 21.04], [-6.33, 3.66, 22.6], [-6.31, -3.65, 25.66], [-6.31, 3.67, 27.22], [-6.3, -3.66, 28.78], [-6.33, -1.83, 7.09], [-1.58, 4.57, 8.65], [-6.33, -1.83, 10.21], [-1.58, 4.57, 13.27], [-6.33, -1.83, 14.83], [-1.58, 4.57, 16.39], [-6.33, -1.83, 19.48], [-1.58, 4.57, 21.04], [-6.33, -1.83, 22.6], [-1.56, 4.59, 25.66], [-6.31, -1.82, 27.22], [-1.55, 4.6, 28.78], [-1.58, 6.4, 7.09], [-1.58, -0.92, 8.65], [-1.58, 6.4, 10.21], [-1.58, -0.91, 13.27], [-1.58, 6.4, 14.83], [-1.58, -0.91, 16.39], [-1.58, 6.4, 19.48], [-1.58, -0.91, 21.04], [-1.58, 6.4, 22.6], [-1.56, -0.9, 25.65], [-1.56, 6.42, 27.22], [-1.58, -0.9, 28.77], [-2.97, -1.71, 53.39], [-5.3, 4.38, 52.11], [-1.39, 2.85, 52.42], [-2.34, 6.94, 52.09], [-4.45, -0.02, 52.1], [-2.98, -1.73, 50.69], [-6.98, -0.47, 51.45], [-6.23, -4.37, 51.46], [-3.64, 2.41, 51.45], [-2.97, -1.7, 48.32], [-6.93, -0.33, 48.84], [-6.14, -4.44, 48.84], [-3.76, 2.41, 48.84], [-2.18, 0.59, 47.94], [-6.14, 1.96, 47.94], [-5.35, -2.16, 47.94], [-2.97, 4.7, 47.94], [-2.18, 0.59, 45.4], [-6.14, 1.96, 45.4], [-5.35, -2.16, 45.4], [-2.97, 4.7, 45.4], [-1.39, 2.87, 44.6], [-5.35, 4.24, 44.6], [-4.55, 0.13, 44.6], [-2.18, 6.99, 44.6], [-1.39, 2.87, 42.05], [-5.35, 4.24, 42.05], [-4.55, 0.13, 42.05], [-2.18, 6.99, 42.05], [-6.93, -0.33, 41.25], [-2.97, -1.7, 41.25], [-3.76, 2.41, 41.25], [-6.14, -4.44, 41.25], [-6.93, -0.33, 38.7], [-2.97, -1.7, 38.7], [-3.76, 2.41, 38.7], [-6.14, -4.44, 38.7], [-6.14, 1.96, 37.9], [-2.18, 0.59, 37.9], [-2.97, 4.7, 37.9], [-5.35, -2.16, 37.9], [-6.14, 1.95, 35.36], [-2.2, 0.58, 35.38], [-2.98, 4.71, 35.38], [-5.35, -2.17, 35.38], [-5.34, 4.25, 34.51], [-1.4, 2.87, 34.63], [-2.2, 6.99, 34.51], [-4.56, 0.11, 34.51], [-5.28, 4.37, 32.0], [-1.41, 2.87, 32.08], [-2.36, 6.99, 32.0], [-4.5, -0.02, 32.0], [-6.95, -0.2, 31.71], [-6.05, -4.52, 31.7], [-3.91, 2.35, 31.71]], "relaxed_positions_A": [[-3.17, -1.83, 7.09], [-4.75, -0.92, 8.65], [-3.17, -1.83, 10.21], [-4.75, -0.91, 13.27], [-3.17, -1.83, 14.83], [-4.75, -0.91, 16.39], [-3.17, -1.83, 19.48], [-4.75, -0.91, 21.04], [-3.17, -1.83, 22.6], [-4.74, -0.9, 25.66], [-3.15, -1.81, 27.22], [-4.73, -0.91, 28.79], [-4.75, 0.91, 7.09], [-6.34, 1.83, 8.65], [-4.75, 0.91, 10.21], [-6.33, 1.83, 13.27], [-4.75, 0.91, 14.83], [-6.33, 1.83, 16.39], [-4.75, 0.91, 19.48], [-6.33, 1.83, 21.04], [-4.75, 0.91, 22.6], [-6.32, 1.84, 25.67], [-4.74, 0.92, 27.23], [-6.32, 1.84, 28.8], [-1.58, 0.91, 7.09], [-3.17, 1.83, 8.65], [-1.58, 0.91, 10.21], [-3.17, 1.83, 13.27], [-1.58, 0.91, 14.83], [-3.17, 1.83, 16.39], [-1.58, 0.91, 19.48], [-3.17, 1.83, 21.04], [-1.58, 0.91, 22.6], [-3.15, 1.84, 25.67], [-1.57, 0.92, 27.23], [-3.16, 1.85, 28.8], [-3.17, 3.66, 7.09], [-4.75, 4.57, 8.65], [-3.17, 3.66, 10.21], [-4.75, 4.57, 13.27], [-3.17, 3.66, 14.83], [-4.75, 4.57, 16.39], [-3.17, 3.66, 19.48], [-4.75, 4.57, 21.04], [-3.17, 3.66, 22.6], [-4.73, 4.58, 25.66], [-3.15, 3.67, 27.23], [-4.73, 4.59, 28.78], [-6.33, 3.66, 7.09], [-6.34, -3.66, 8.65], [-6.33, 3.66, 10.21], [-6.33, -3.66, 13.27], [-6.33, 3.66, 14.83], [-6.33, -3.66, 16.39], [-6.33, 3.66, 19.48], [-6.33, -3.66, 21.04], [-6.33, 3.66, 22.6], [-6.32, -3.65, 25.67], [-6.31, 3.67, 27.23], [-6.31, -3.65, 28.79], [-6.33, -1.83, 7.09], [-1.58, 4.57, 8.65], [-6.33, -1.83, 10.21], [-1.58, 4.57, 13.27], [-6.33, -1.83, 14.83], [-1.58, 4.57, 16.39], [-6.33, -1.83, 19.48], [-1.58, 4.57, 21.04], [-6.33, -1.83, 22.6], [-1.56, 4.59, 25.67], [-6.31, -1.81, 27.23], [-1.56, 4.6, 28.79], [-1.58, 6.4, 7.09], [-1.58, -0.92, 8.65], [-1.58, 6.4, 10.21], [-1.58, -0.91, 13.27], [-1.58, 6.4, 14.83], [-1.58, -0.91, 16.39], [-1.58, 6.4, 19.48], [-1.58, -0.91, 21.04], [-1.58, 6.4, 22.6], [-1.56, -0.9, 25.66], [-1.57, 6.42, 27.23], [-1.58, -0.9, 28.79], [-2.98, -1.73, 53.45], [-5.31, 4.37, 52.16], [-1.41, 2.84, 52.48], [-2.36, 6.93, 52.15], [-4.46, -0.03, 52.16], [-3.0, -1.74, 50.75], [-6.99, -0.48, 51.51], [-6.24, -4.38, 51.52], [-3.66, 2.4, 51.51], [-2.99, -1.71, 48.37], [-6.95, -0.34, 48.9], [-6.16, -4.45, 48.9], [-3.78, 2.4, 48.9], [-2.2, 0.57, 48.0], [-6.15, 1.94, 48.0], [-5.36, -2.17, 48.0], [-2.99, 4.69, 48.0], [-2.2, 0.57, 45.46], [-6.15, 1.95, 45.46], [-5.36, -2.17, 45.46], [-2.99, 4.69, 45.46], [-1.4, 2.86, 44.65], [-5.36, 4.23, 44.65], [-4.57, 0.12, 44.65], [-2.2, 6.97, 44.65], [-1.4, 2.86, 42.11], [-5.36, 4.23, 42.11], [-4.57, 0.12, 42.11], [-2.2, 6.97, 42.11], [-6.95, -0.34, 41.31], [-2.99, -1.71, 41.31], [-3.78, 2.4, 41.31], [-6.15, -4.46, 41.31], [-6.95, -0.34, 38.76], [-2.99, -1.71, 38.76], [-3.78, 2.4, 38.76], [-6.15, -4.45, 38.76], [-6.15, 1.94, 37.96], [-2.2, 0.57, 37.96], [-2.99, 4.69, 37.96], [-5.36, -2.17, 37.96], [-6.15, 1.95, 35.41], [-2.19, 0.58, 35.43], [-2.99, 4.7, 35.43], [-5.36, -2.16, 35.43], [-5.36, 4.26, 34.59], [-1.41, 2.87, 34.67], [-2.21, 6.97, 34.58], [-4.55, 0.11, 34.59], [-5.31, 4.41, 32.06], [-1.41, 2.87, 32.09], [-2.36, 6.95, 32.05], [-4.46, -0.0, 32.05], [-6.9, -0.2, 31.86], [-6.06, -4.55, 31.85], [-3.93, 2.38, 31.85]], "largest_force_eV_per_A": 0.016}, "notes_on_the_results": {"warnings": ["The slab of CdS carries a field, by which its levels are put 0.21 eV higher at the interface than in its middle. The values are less sure for that.", "CdS's bare levels, and so the dipole, are those of its partly filled plane, and may be far from a real surface's. So may the line-up, where the crystals hardly bond."]}, "run_times": ["structure search with the learned potential PET-MAD and D3 (140 atoms): 386 s on 16 vCPUs (AMD EPYC).", "r²SCAN+rVV10 potentials and edges of a bulk crystal in our DFT code, 2 runs (2 to 6 atoms): 7 to 13 s each on 16 vCPUs (AMD EPYC, Intel Xeon).", "HSE06 band edges of a bulk crystal in our DFT code, 2 runs (2 to 6 atoms): 7 to 10 s each on 16 vCPUs (AMD EPYC, Intel Xeon).", "r²SCAN+rVV10 relaxation of a slab in our DFT code, 6 runs (56 to 140 atoms): 37 to 972 s each on 16 vCPUs (AMD EPYC, Intel Xeon).", "r²SCAN+rVV10 single point of a slab in our DFT code, 5 runs (56 to 140 atoms): 41 to 315 s each on 16 vCPUs (AMD EPYC, Intel Xeon)."]}